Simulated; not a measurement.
{"material": "amorphous Mg₅₇Si₃₆Ti₇ oxynitride with 10% N", "family": "silicate, aluminate and oxynitride glasses", "design": {"Al": 0, "Mg": 57, "Sr": 0, "La": 0, "Y": 0, "Sc": 0, "Ta": 0, "Ti": 7, "nitrogen": 10}, "nominal_atomic_percent": {"Mg": 24.13, "Si": 15.24, "Ti": 2.96, "O": 51.9, "N": 5.77}, "method": "One small cell of this glass, which a learned potential quenched from the melt. r²SCAN in the DFT code relaxed the atoms without spin, in a cell whose volume the potential had set, and HSE06 was run on the result. A gap lies between a cell's highest filled and lowest empty levels at Γ, so tail and defect states count. The formation energy is from the elements' crystals and O₂ and N₂ molecules, with no correction. The quench is many orders of magnitude faster than any real melt's, and the glass has no hydrogen or pores, so a deposited film may be denser or lighter. This composition may crystallise, unmix or lose nitrogen when it is really melted.", "check_against_measurements": "None of these values has been checked against measurements.", "atoms_in_the_cell": {"Mg": 19, "N": 4, "O": 41, "Si": 12, "Ti": 2}, "shows_crystalline_order": false, "formation_energy_ev_per_atom": -2.745, "r2scan_gap_ev": 3.443, "hse06_gap_ev": 4.667, "relaxation": {"converged": true, "steps": 6, "energy_change_ev": -0.108, "largest_force_left_ev_per_angstrom": 0.041}, "structure_from_the_learned_potential": {"cubic_cell_side_angstrom": 9.795, "positions_angstrom": {"Mg": [[2.66, 0.497, 8.448], [5.424, 3.072, 3.178], [8.412, 1.544, 3.659], [0.886, 4.594, 5.555], [8.386, 6.71, 5.663], [6.728, 9.601, 0.866], [8.777, 1.394, 9.629], [4.839, 8.047, 8.905], [3.465, 4.444, 4.602], [5.6, 9.741, 3.55], [2.578, 5.993, 0.207], [6.267, 0.699, 7.44], [1.036, 3.124, 8.31], [9.742, 9.497, 6.344], [0.921, 8.662, 1.011], [1.274, 6.566, 3.191], [5.95, 3.895, 6.298], [9.211, 6.185, 0.986], [6.314, 5.508, 1.137]], "N": [[8.856, 7.774, 7.478], [7.562, 9.736, 2.786], [2.835, 2.304, 7.352], [3.941, 4.856, 6.648]], "O": [[7.999, 5.051, 2.018], [7.189, 2.388, 6.857], [7.302, 3.234, 3.884], [8.737, 9.203, 0.104], [5.07, 5.099, 3.693], [0.796, 7.065, 9.53], [4.335, 9.602, 7.666], [4.115, 1.787, 0.117], [1.487, 8.826, 7.526], [5.698, 3.613, 1.25], [6.587, 5.805, 5.901], [9.241, 8.393, 4.77], [9.482, 1.334, 7.848], [5.743, 9.787, 5.535], [6.6, 8.854, 8.573], [1.102, 5.08, 1.669], [9.22, 5.23, 4.39], [3.105, 0.438, 5.385], [2.168, 0.386, 0.746], [2.052, 3.057, 4.867], [4.756, 7.934, 3.299], [4.561, 6.365, 0.978], [3.336, 6.98, 8.366], [9.596, 3.092, 2.837], [4.372, 1.268, 2.629], [4.239, 7.677, 5.796], [5.195, 3.457, 8.402], [9.579, 3.688, 6.876], [4.576, 2.702, 5.112], [0.211, 2.873, 0.294], [4.825, 8.894, 0.912], [2.333, 2.724, 1.95], [7.234, 7.215, 3.803], [2.577, 4.272, 9.034], [2.25, 5.94, 4.735], [9.196, 1.378, 5.377], [7.572, 6.764, 0.004], [1.105, 6.153, 7.022], [6.753, 1.585, 9.632], [9.54, 7.671, 2.354], [2.498, 7.572, 1.877]], "Si": [[4.292, 9.299, 6.06], [3.232, 1.425, 1.464], [8.799, 2.278, 6.666], [0.671, 7.454, 7.932], [8.45, 4.257, 3.328], [7.993, 8.071, 8.89], [8.38, 8.353, 3.372], [4.133, 7.709, 1.816], [3.603, 3.743, 7.896], [0.912, 3.451, 1.639], [3.1, 2.102, 5.661], [5.51, 2.634, 0.01]], "Ti": [[5.634, 6.579, 4.546], [3.005, 6.43, 6.652]]}}, "structure_relaxed_by_dft": {"cubic_cell_side_angstrom": 9.795, "positions_angstrom": {"Mg": [[2.684, 0.493, 8.465], [5.442, 3.085, 3.194], [8.422, 1.555, 3.679], [0.888, 4.613, 5.555], [8.359, 6.719, 5.664], [6.716, 9.564, 0.855], [8.766, 1.392, 9.646], [4.858, 8.05, 8.841], [3.435, 4.446, 4.566], [5.59, 9.746, 3.541], [2.591, 5.988, 0.22], [6.296, 0.699, 7.424], [1.024, 3.12, 8.325], [9.73, 9.504, 6.372], [0.918, 8.652, 0.99], [1.301, 6.605, 3.187], [5.943, 3.898, 6.272], [9.212, 6.176, 0.999], [6.314, 5.492, 1.141]], "N": [[8.868, 7.734, 7.472], [7.557, 9.744, 2.779], [2.812, 2.293, 7.353], [3.877, 4.805, 6.629]], "O": [[7.997, 5.049, 2.03], [7.18, 2.405, 6.829], [7.307, 3.233, 3.897], [8.75, 9.197, 0.091], [5.074, 5.113, 3.68], [0.793, 7.04, 9.535], [4.35, 9.62, 7.648], [4.099, 1.787, 0.112], [1.468, 8.848, 7.591], [5.724, 3.584, 1.256], [6.555, 5.818, 5.904], [9.232, 8.41, 4.774], [9.43, 1.34, 7.86], [5.763, 9.785, 5.519], [6.626, 8.843, 8.533], [1.095, 5.084, 1.681], [9.187, 5.235, 4.425], [3.134, 0.451, 5.368], [2.155, 0.403, 0.762], [2.045, 3.061, 4.877], [4.762, 7.952, 3.278], [4.556, 6.32, 1.018], [3.359, 6.957, 8.367], [9.597, 3.101, 2.866], [4.378, 1.275, 2.619], [4.255, 7.685, 5.797], [5.19, 3.472, 8.417], [9.582, 3.691, 6.88], [4.57, 2.728, 5.094], [0.202, 2.87, 0.322], [4.827, 8.854, 0.863], [2.337, 2.737, 1.956], [7.244, 7.213, 3.803], [2.567, 4.258, 9.059], [2.238, 5.942, 4.718], [9.193, 1.383, 5.395], [7.566, 6.789, 0.031], [1.166, 6.166, 7.028], [6.73, 1.558, 9.604], [9.533, 7.673, 2.35], [2.508, 7.585, 1.841]], "Si": [[4.311, 9.31, 6.046], [3.228, 1.437, 1.468], [8.793, 2.292, 6.673], [0.686, 7.438, 7.94], [8.447, 4.267, 3.349], [8.008, 8.059, 8.874], [8.388, 8.366, 3.372], [4.146, 7.695, 1.801], [3.582, 3.726, 7.916], [0.906, 3.458, 1.665], [3.1, 2.108, 5.654], [5.505, 2.621, 0.008]], "Ti": [[5.641, 6.588, 4.528], [3.044, 6.413, 6.647]]}}, "run_times": ["a learned potential's quench at 7 K/ps in LAMMPS, 4 melts to a run, 4 runs (397 to 404 atoms): 4,209 to 4,216 s each on 4 vCPUs (AMD EPYC).", "a learned potential's quench of 6 small cells in LAMMPS (78 atoms): 285 s on 4 vCPUs (AMD EPYC).", "r²SCAN relaxation, 6 runs (78 to 80 atoms): 19 to 52 s each on 16 vCPUs (AMD EPYC).", "r²SCAN single point, 6 runs (78 to 80 atoms): 5 to 9 s each on 16 vCPUs (AMD EPYC).", "HSE06 single point, 6 runs (78 to 80 atoms): 14 to 37 s each on 16 vCPUs (AMD EPYC, Intel Xeon)."]}